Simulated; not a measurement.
{"reaction": "Sn(CH3)4 + AlH3 → SnH(CH3)3 + AlH2(CH3)", "what": "Exchange of ligands in the gas: CH3 on Sn changes places with H on the Al of AlH3.", "about": "One reaction of two uncharged molecules in the gas. The first is a precursor for atomic layer or chemical vapour deposition, a fragment of one or the product of its earlier exchanges, and the other a co-reactant, etchant, by-product or radical that it may meet. Such reactions run where doses overlap, and are only analogues of those on a surface. The reaction was listed by rule, so the same pair may react faster in another way, and its molecules may never have been made. Each is taken as a monomer, though some, such as BH3 and many of Al's, dimerise. Formulas show which atoms are joined, and no multiple bonds.", "method": {"program": "PySCF 2.15.1, in Gaussian basis sets with density fitting. Elements beyond Kr have scalar-relativistic core potentials, and lighter ones no relativity.", "search": "The learned potential OrbMol-v2 searched each molecule's shapes, conformers and spins. It sought the path from random guesses with the bonds half made, and by drawing the free molecules together, and followed each saddle down on both sides. Isomers of one complex are taken to interconvert freely.", "structures": "The lowest few forms of each molecule and the lowest path's saddles were relaxed in ωB97X-D3(BJ), in def2-TZVP with def2-SVP on C and H. So were that path's intermediates, and the reactants' complex and the deepest one where the potential binds them by over 34 kJ/mol, in one whole spin. That functional also gave the harmonic vibrations (by finite differences), the dipoles, the Mayer bond orders and the Hirshfeld charges, whose free atoms are spherical, spin-restricted Hartree–Fock ones.", "energies": "Single points on those structures in def2-TZVPD, with no counterpoise correction. ωB97M-V is the main method, and each molecule has the spin that is lowest in it. Open shells are unrestricted, and so is a singlet saddle, pair's complex or molecule with a partly filled d shell, where ωB97X-D3(BJ) finds that lower. Those states were tested for stability only in that functional, from which the others start. The d⁰ molecules of Cr, Ru and Os were tested too, unless a doubt says otherwise, but are taken as open shells only where all four functionals prefer that by 8 kJ/mol or more, since exact exchange favours it. Other singlet molecules are restricted and untested. r²SCAN has no exact exchange, and usually puts barriers too low. Spin–orbit coupling is left out, but for the levels of free O, OH and halogen atoms, which are from separate first-order PBE0 runs in our DFT code.", "CCSD(T)": "On restricted Hartree–Fock orbitals with a frozen core, in def2-TZVPP, plus MP2's change on going to def2-QZVPP. It isn't extrapolated to a complete basis. Transition metals' outer s and p shells, and the d shells of Ga to Br and In to I, are correlated in these valence bases with no counterpoise correction, which overbinds their saddles and complexes (by up to 26 kJ/mol, or 39%, in a few tests in MP2).", "thermal_terms": "Ideal gases at 1 bar, of rigid rotors with unscaled harmonic vibrations, each in one conformer. The entropy of modes under about 100 cm⁻¹ is damped by Grimme's formula. All the methods share these terms.", "rates": "Transition-state theory from the free reactants over each saddle, with Eckart's tunnelling. That is in series with their meeting, as hard spheres 5 Å across, and with the products' parting, by detailed balance with such a meeting (or for a single product, with its falling apart at kT/h). They're forward rates, in the limit of high pressure, with any complex in a steady state. An error of 10 kJ/mol changes one eightfold at 300 °C. The shared entropies' error can be tenfold too, and isn't in the spread."}, "known_errors": ["Against measurements on small molecules, ωB97M-V missed three of our five marks. Its reaction enthalpies are off by 7 kJ/mol on average (8%) in 27 cases with no transition metal, which passed, and by 20 (24%) in 14 with one, which missed. Its 16 rates of abstraction are off threefold on average, which passed. Its 12 other rates are off twentyfold, and their changes between like cases by 106%, which missed. The worst are its only two of transition metals: Ti(NMe2)4 with NH3 is ten million times too slow, for no known reason, and Fe(CO)4 with H2, which changes spin, 20,000 times too fast. Its 20 activation energies are off by 7 kJ/mol (42%), which missed. In that order CCSD(T), which lacks that Ti case, is off by 6%, 16%, elevenfold, eightfold and 21%. Four more cases have no calculated rate. Nearly all the rates are of silanes and germanes, and none is of Mo, W, Ru, Rh or Ir, nor of an exchange between centres, a silylation, an addition to an oxo or a transfer of O.", "In 47 random cases with a rate, most of them small, a separate search from other random starts gave one over ten times higher in 1 (2%), by 300,000 times, and over ten times lower in 2.", "DFT refines only the potential's lowest saddle for a stage, unless that fails. "], "molecules": {"Sn(CH3)4": {"spin": "singlet", "reacting_bonds": ["Sn–C 2.14 Å, order 1.02"], "charges_e": ["Sn +0.52"], "dipole_D": 0.0, "symmetry_number": 12}, "AlH3": {"spin": "singlet", "reacting_bonds": ["Al–H 1.59 Å, order 0.95"], "charges_e": ["Al +0.49"], "dipole_D": 0.0, "symmetry_number": 6}, "SnH(CH3)3": {"spin": "singlet", "reacting_bonds": ["Sn–H 1.72 Å, order 0.93"], "charges_e": ["Sn +0.47"], "dipole_D": 0.63, "symmetry_number": 3}, "AlH2(CH3)": {"spin": "singlet", "reacting_bonds": ["Al–C 1.95 Å, order 1.07"], "charges_e": ["Al +0.52"], "dipole_D": 0.82, "symmetry_number": 2}}, "reaction_enthalpy_at_298_K_kJ_mol": {"ωB97M-V": -20.0, "PW6B95-D3(BJ)": -20.7, "PBE0-D3(BJ)": -20.8, "r²SCAN-D4": -23.0, "CCSD(T)": -13.5, "range": "9.5 kJ/mol, 48% of their mean size", "signs": "agree"}, "of_which_zero_point_kJ_mol": 1.4, "reaction_entropy_at_298_K_J_mol_K": 31.6, "ωB97M-V_reaction_free_energy_at_1_bar_kJ_mol": {"100 °C": -31.8, "200 °C": -34.9, "300 °C": -38.1, "400 °C": -41.2}, "paths": [{"whole_spin": "singlet", "tries": 128, "path": "The lowest found. A lower one may exist.", "stages": [{"saddle_between": "the reactants' complex and the products' complex, by descents on the potential, whose saddle is like this one", "imaginary_mode_cm-1": "188i", "enthalpy_over_the_free_reactants_at_298_K_kJ_mol": {"ωB97M-V": 22.4, "PW6B95-D3(BJ)": 11.2, "PBE0-D3(BJ)": 8.9, "r²SCAN-D4": 2.8, "CCSD(T)": 23.6, "range": "20.8 kJ/mol, 151% of their mean size", "signs": "agree"}, "of_which_zero_point_kJ_mol": 11.7, "entropy_at_298_K_J_mol_K": -149.0, "parting": ["Sn–C 2.56 Å, order 0.39", "Al–H 1.66 Å, order 0.57"], "forming": ["Sn–H 2.03 Å, order 0.33", "Al–C 2.07 Å, order 0.71"], "other_bonds_between_the_two": ["Sn–Al 2.87 Å, order 0.26"], "charge_on_the_first_reactants_atoms_e": 0.19, "structure_Å": "Sn 0.00 0.00 0.00; C -0.50 1.07 -1.79; H -0.82 0.39 -2.59; H 0.42 1.58 -2.12; H -1.29 1.82 -1.63; C -2.52 -0.45 -0.06; H -3.49 -0.85 0.27; H -2.44 -0.75 -1.12; H -2.64 0.64 0.00; C 0.38 1.41 1.54; H 1.15 1.03 2.22; H 0.70 2.37 1.11; H -0.55 1.57 2.11; C 1.54 -1.33 -0.63; H 1.09 -2.28 -0.97; H 2.12 -0.90 -1.46; H 2.21 -1.56 0.22; Al -1.83 -1.64 1.49; H -0.19 -1.39 1.47; H -2.37 -0.99 2.84; H -2.09 -3.15 1.07"}], "lowest_complexes_found": [{"what": "the products' complex", "enthalpy_over_the_free_reactants_at_298_K_kJ_mol": {"ωB97M-V": -58.0, "PW6B95-D3(BJ)": -66.0, "PBE0-D3(BJ)": -65.9, "r²SCAN-D4": -67.5, "range": "9.5 kJ/mol, 15% of their mean size", "signs": "agree"}, "entropy_at_298_K_J_mol_K": -119.8, "parting": ["Sn–C 3.56 Å, order 0.03", "Al–H 1.87 Å, order 0.28"], "forming": ["Sn–H 1.76 Å, order 0.65", "Al–C 1.97 Å, order 1.03"], "other_bonds_between_the_two": ["Sn–Al 3.19 Å, order 0.17"], "charge_on_the_first_reactants_atoms_e": 0.1}]}], "rates": {"°C": [100, 200, 300, 400], "log10_rate_constant_cm3_per_molecule_and_s": {"ωB97M-V": [-17.3, -16.5, -15.9, -15.4], "PW6B95-D3(BJ)": [-15.7, -15.2, -14.8, -14.6], "PBE0-D3(BJ)": [-15.4, -15.0, -14.6, -14.4], "r²SCAN-D4": [-14.6, -14.3, -14.1, -13.9], "CCSD(T)": [-17.5, -16.6, -16.0, -15.5], "range": [2.9, 2.3, 1.9, 1.6]}, "ωB97M-V_log10_chance_per_collision": [-8.0, -7.2, -6.6, -6.2], "ωB97M-V_limited_at_300_°C_by": "a saddle", "ωB97M-V_tunnelling_factor_at_the_highest_saddle": [1.0, 1.0, 1.0, 1.0]}, "run_times": ["search over shapes, conformers and spins, with the learned potential OrbMol-v2, 4 runs (4 to 17 atoms): 13 to 50 s each on 4 vCPUs (AMD EPYC, Intel Xeon).", "ωB97X-D3(BJ) relaxations and vibrations, and single points in four functionals, in PySCF (17 atoms): 384 s on 8 vCPUs (AMD EPYC).", "ωB97X-D3(BJ) relaxations and vibrations, and single points in four functionals, in PySCF, 3 runs (4 to 14 atoms): 15 to 308 s each on 4 vCPUs (AMD EPYC).", "search for a reaction's path, with the learned potential OrbMol-v2, 2 runs (21 atoms): 699 to 790 s each on 16 vCPUs (AMD EPYC).", "ωB97X-D3(BJ) saddle search and vibrations, and single points in four functionals, in PySCF (21 atoms): 842 s on 8 vCPUs (AMD EPYC).", "ωB97X-D3(BJ) relaxation of a complex, its vibrations, and single points in four functionals, in PySCF (21 atoms): 975 s on 8 vCPUs (AMD EPYC).", "CCSD(T) in a triple-zeta basis, and MP2 in that and a quadruple-zeta one, in PySCF (21 atoms): 2,319 s on 32 vCPUs (AMD EPYC).", "CCSD(T) in a triple-zeta basis, and MP2 in that and a quadruple-zeta one, in PySCF, 2 runs (14 to 17 atoms): 773 to 1,463 s each on 16 vCPUs (AMD EPYC).", "CCSD(T) in a triple-zeta basis, and MP2 in that and a quadruple-zeta one, in PySCF, 2 runs (4 to 7 atoms): 7 to 32 s each on 4 vCPUs (AMD EPYC)."]}